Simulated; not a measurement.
{"formula": "Y4Rh4Ga", "space_group": "C2/m", "property": "Bader charges", "method": {"name": "r²SCAN, with Bader's analysis of the density", "program": "our DFT code", "known_error": "In our tests on over 100 crystals, our DFT code's and VASP's mean charges of an element differed by 0.01 e in the median, and by about 0.3 e at most, in perchlorates, where our DFT code's match a calculation with all the electrons."}, "notes": ["Sites are numbered by element in the order of the structure's list, and are given only where an element's atoms differ by 0.05 e or more.", "A Bader charge is not an oxidation state: in a salt it's usually smaller, and in an alloy it also counts how the atoms share the space.", "Our own script averages the atoms' charges, and gives any maximum of the density on a bond between two like atoms of a non-metal or metalloid to those atoms.", "Electrons between the atoms, as in an electride, count as an atom's unless the density has a maximum there."], "structure": {"cell": {"a": 10.407, "b": 4.022, "c": 9.507, "beta": 111}, "sites": [["Y", "4i", 0.1043, 0, 0.3867], ["Y", "4i", 0.2461, 0, 0.8357], ["Rh", "4i", 0.3814, 0, 0.3797], ["Rh", "4i", 0.4577, 0, 0.1334], ["Ga", "2a", 0, 0, 0]], "relaxed_in": "r²SCAN", "starting_structure": "a guess, made by putting other elements into another crystal's structure, and relaxing or resizing it with learned potentials"}, "values": {"mean_charges_e": {"Y": 1.62, "Rh": -1.61, "Ga": -0.02}, "charges_of_unlike_sites_e": {"Rh1": -1.79, "Rh2": -1.43}, "mean_basin_volumes_Å3": {"Y": 15.9, "Rh": 26.1, "Ga": 17.6}}, "ground_state": {"method": "r²SCAN", "program": "our DFT code", "energy_above_hull_meV_per_atom": 31, "magnetic_order": "none"}, "run_times": {"this_property": ["Our DFT code, r²SCAN single point with Bader charges (9 atoms, 480 k-points): 16 s on 16 vCPUs (AMD EPYC)."]}}